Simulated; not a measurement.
{"film": "amorphous In–Ga oxide (In:Ga = 3:1)", "defect": "an oxygen vacancy", "series": "Oxygen vacancies in amorphous In–Ga oxide (In:Ga = 3:1), from site to site", "method": "Plane-wave PAW DFT in our DFT code, at the one k-point (¼, ¼, ¼) and at the film's own fixed lattice. r²SCAN found the structures, with the middle of a smooth cutoff at 330 eV in the searches and then at 540 eV. HSE06, DD-PBE0 and HISS are single points at those structures, at 510 eV. DD-PBE0 has 1/ε∞ = 0.255 of exact exchange, by the film's calculated ε∞, and HISS is a double range-separated hybrid. An even number of electrons was relaxed without spin, and then tested for a lower magnetic state in r²SCAN, but in the hybrids only at saddles with a narrow gap. \"HSE06, relaxed\" is no single point, but has each structure converged again in HSE06. At each charge DFT relaxed starting structures about the site, and for a full shell that stayed there a learned potential proposed more. The lowest form at the site was taken, which needn't be the lowest in the cell. Where hops were searched, it then settled, step by step, into any lower minimum that it reaches with its electrons kept, either over less than 0.2 eV or, if that minimum is no hop away, by a way no higher than its lowest hop. Values are for the settled form unless they say otherwise. A vacancy lies at that O site of the perfect film which is left over when all O are matched to those by the least movement, so it can move while trapped electrons stay on some of the same metals. An ionised one often settles at another site, and its main level then includes that move. Annealing, which wasn't done, would let an ionised one find lower sites and the glass close up further about it, and so raise its levels. A hop moves an O or H by over 1.5 Å to another site, or changes what an H is bonded to. It keeps any trapped electrons at every minimum and saddle on its way, and in r²SCAN has a barrier back of at least 0.15 eV. Its barrier is r²SCAN's highest saddle over the start, with no zero-point energy or correction for images. Where it has several, those within 0.1 eV of that one were tested too, and some lower ones, as where its prefactor is large. Its rate adds the waiting time over any of them that lengthens the wait by a quarter or more in some method. An untested one may still be the slowest. A rate is along that one way, and counts no time in any minimum but the start. A hop's end may fall further. A single hop may be undone, so these aren't the activation energies of diffusion. Climbing-image nudged elastic bands (NEBs) ran towards the likeliest neighbouring minima. A saddle was sought at each hump, and any that converged was relaxed down both sides, until saddles, or NEBs with no hump, joined the two ends, or a few rounds had run. The lowest hops found are given, with each sort of end in turn. Rates are from harmonic transition-state theory with quantum modes and no thermal expansion, times Skodje and Truhlar's tunnelling factor for a parabolic barrier. A prefactor is one saddle's rate divided by exp(−barrier/kT), so it includes the zero-point energy, which the barrier leaves out. Every method's rate has r²SCAN's prefactor, in which any other mode within 15 cm⁻¹ of zero counts as 15. The modes are the whole cell's, at the lower cutoff. Structures and charges are r²SCAN's. In, Ga and Zn count as bonded to O within 2.65, 2.35 and 2.5 Å, and to H within 2.45, 2.2 and 2.25. A bond to O is broken or made if it passes that by 0.15 Å on both sides. Coordinates are in Å from the O, the vacant site, the H or the middle of two H.", "film's_making": "The film is modelled by 8 cubic, periodic and stoichiometric cells of 180 atoms, with no surface and no hydrogen of their own. A learned potential cooled each from a melt, at 10 K/ps from 1,900 to 700 K, at no pressure. r²SCAN relaxed the cells to zero pressure, though a cube keeps a shear stress of about 1 GPa, and aged them: it put a vacancy (neutral, and +2) or a proton at each O, or a hydride beside each metal atom, relaxed, undid that and relaxed again, and kept any form that was over 0.04 eV lower with no O–O or metal–metal bond. A wider search can still find lower ones. A sputtered or ALD film isn't made so, and its structure may differ.", "known_errors": "At 34 sites r²SCAN's search was repeated with twice the effort and another seed. Of their 50 lowest barriers, 37 stayed within 0.05 eV. The rest moved by a median of 24%, and three several-fold, mostly as the defect began in another form. At the full cutoff and with opposite finite differences, 12 hops' r²SCAN prefactors moved by 0.08 of a decade (root mean square; 20%), but the harmonic approximation itself wasn't tested. Converged again in cells eight times as large, in r²SCAN at the lower cutoff, 61 barriers moved by 0.10 eV (root mean square; 12% of their mean), and most where the defect rearranges the film widely. Nine more had saddles whose filled level lay over r²SCAN's conduction edge or within 0.3 eV of it, and at least four of those ionised. Even with their electrons kept at the defect, the nine fell by 25% on average (17% in HSE06 at those structures), and two by over 75%. At the same structures, 31 r²SCAN barriers differed in VASP by 0.05 eV (root mean square; 6%). Against the RPA at the same structures, 36 barriers of defects with H were on average 12% lower in r²SCAN, and 7 to 8% in HSE06 and DD-PBE0, while HISS's scattered by 12%. For 24 of bare vacancies, the root mean square difference was 5% in HSE06 and DD-PBE0, 10% in r²SCAN and 14% in HISS. ", "lab_check": "We found no measured barrier or rate that is known to be this defect's, so these values are unchecked. Models of films' anneals and transistors' drift that were built on like calculations have missed their tests against measurements.", "cell": {"atoms": "In54 Ga18 O108", "side_Å": 13.25, "film's_density_g/cm³": 6.51}, "site": "cell 8, site 176 (In4), an O that was chosen at random, apart from its cell's others", "charges": [{"charge": "+2", "start": {"vacant_O_site_in_the_perfect_film": {"its_metals_(and_how_many_O_each_has)": "In at 2.13 Å (6 O), In at 2.21 Å (6 O), In at 2.31 Å (6 O), In at 2.64 Å (7 O)", "Bader_charge_e": -1.32, "electron's_potential_energy_over_the_mean_at_O_eV": 0.54}}, "search": "12 relaxations at neighbouring places, 17 NEBs and 20 saddles", "hops": [{"hop": "the vacancy moves", "saddles_on_the_way": 2, "film's_change": {"furthest_move": "O by 2.55 Å", "move_over_0.5_Å": "4 O and 1 Ga", "bonds_broken": "3 In–O and 3 Ga–O", "bonds_made": "5 In–O"}, "saddle": {"its_unstable_mode_moves_most": "O", "moving_O's_metals": "Ga at 1.89 Å (5 O), In at 2.02 Å (5 O), In at 2.25 Å (6 O)", "atoms_within_3.5_Å_of_the_moving_O_xyz": "O 0.00 0.00 0.00; Ga -0.52 -0.79 -1.63; In 1.05 1.41 1.00; In -1.98 0.13 1.05; Ga 1.23 -1.91 0.70; O 0.01 -2.43 -0.73; O -2.30 -0.11 -1.20; O 1.61 -0.62 2.05; In -1.44 2.11 -1.25; O -0.41 0.92 -2.66; O 0.11 2.98 -0.16; O -1.52 -1.63 2.12; O -1.12 1.31 2.57", "imaginary_wavenumber_cm⁻¹": 130}, "end": {"metals_about_the_emptied_site": "In2Ga2"}, "end_over_the_start_eV": {"r²SCAN": -0.04, "HSE06": -0.08, "DD-PBE0": -0.09, "HISS": -0.17, "HSE06, relaxed": -0.09}, "barrier_eV": {"r²SCAN": 0.5, "HSE06": 0.52, "DD-PBE0": 0.52, "HISS": 0.53, "HSE06, relaxed": 0.51}, "barrier's_range_across_methods": {"eV": 0.03, "percent_of_their_mean": 7}, "zero-point_change_eV": -0.01, "rates": {"100 °C": {"prefactor_THz": 10.0, "log10_of_the_rate_per_second": {"r²SCAN": 6.2, "HSE06": 6.0, "DD-PBE0": 6.0, "HISS": 5.8, "HSE06, relaxed": 6.1}, "range_in_decades": 0.5}, "250 °C": {"prefactor_THz": 9.8, "log10_of_the_rate_per_second": {"r²SCAN": 8.2, "HSE06": 8.0, "DD-PBE0": 8.0, "HISS": 7.8, "HSE06, relaxed": 8.1}, "range_in_decades": 0.3}, "400 °C": {"prefactor_THz": 9.7, "log10_of_the_rate_per_second": {"r²SCAN": 9.2, "HSE06": 9.1, "DD-PBE0": 9.1, "HISS": 9.0, "HSE06, relaxed": 9.2}, "range_in_decades": 0.3}}}, {"hop": "the vacancy moves", "saddles_on_the_way": 1, "film's_change": {"furthest_move": "O by 2.44 Å", "move_over_0.5_Å": "5 O and 1 In", "bonds_broken": "2 In–O", "bonds_made": "5 In–O"}, "saddle": {"its_unstable_mode_moves_most": "O", "moving_O's_metals": "In at 2.00 Å (5 O), In at 2.18 Å (6 O)", "atoms_within_3.5_Å_of_the_moving_O_xyz": "O 0.00 0.00 0.00; In 0.01 -1.77 0.94; In -0.57 1.34 1.63; O -1.45 2.02 -0.20; In 1.94 -0.18 -2.01; In -2.68 0.29 -0.77; O 0.07 -0.58 2.75; Ga -0.08 2.44 -1.50; O 0.48 1.18 -2.72; O -0.13 -3.04 -0.97; O 2.68 -1.64 -0.79; O 1.41 2.91 -0.47; O -2.08 -0.55 -2.50; O 1.36 1.88 2.41; In 2.76 1.89 0.85", "imaginary_wavenumber_cm⁻¹": 139}, "end": {"metals_about_the_emptied_site": "In3Ga"}, "end_over_the_start_eV": {"r²SCAN": -0.08, "HSE06": 0.04, "DD-PBE0": 0.04, "HISS": 0.16, "HSE06, relaxed": 0.04}, "barrier_eV": {"r²SCAN": 0.56, "HSE06": 0.63, "DD-PBE0": 0.63, "HISS": 0.73, "HSE06, relaxed": 0.62}, "barrier's_range_across_methods": {"eV": 0.17, "percent_of_their_mean": 27}, "zero-point_change_eV": -0.02, "rates": {"100 °C": {"prefactor_THz": 14.0, "log10_of_the_rate_per_second": {"r²SCAN": 5.6, "HSE06": 4.7, "DD-PBE0": 4.6, "HISS": 3.3, "HSE06, relaxed": 4.8}, "range_in_decades": 2.3}, "250 °C": {"prefactor_THz": 13.0, "log10_of_the_rate_per_second": {"r²SCAN": 7.7, "HSE06": 7.1, "DD-PBE0": 7.0, "HISS": 6.1, "HSE06, relaxed": 7.2}, "range_in_decades": 1.6}, "400 °C": {"prefactor_THz": 13.0, "log10_of_the_rate_per_second": {"r²SCAN": 8.9, "HSE06": 8.4, "DD-PBE0": 8.4, "HISS": 7.6, "HSE06, relaxed": 8.5}, "range_in_decades": 1.3}}}, {"hop": "the vacancy moves", "saddles_on_the_way": 1, "film's_change": {"furthest_move": "O by 2.19 Å", "move_over_0.5_Å": "6 O", "bonds_broken": "2 In–O and 2 Ga–O", "bonds_made": "3 In–O and 3 Ga–O"}, "saddle": {"its_unstable_mode_moves_most": "O", "moving_O's_metals": "In at 2.01 Å (5 O), In at 2.05 Å (6 O), In at 2.13 Å (5 O)", "atoms_within_3.5_Å_of_the_moving_O_xyz": "O 0.00 0.00 0.00; In 1.63 0.56 -1.03; In -2.04 -0.17 -0.11; In 0.72 -1.52 1.30; O 2.35 -1.28 0.06; O -1.83 1.64 1.07; Ga -0.05 1.71 2.07; O -1.23 -2.15 1.06; O 0.71 0.03 2.67; O 0.35 1.71 -2.24; O -2.43 0.60 -2.01; O 3.13 1.40 0.11", "imaginary_wavenumber_cm⁻¹": 120}, "end": {"metals_about_the_emptied_site": "In3Ga"}, "end_over_the_start_eV": {"r²SCAN": -0.04, "HSE06": 0.05, "DD-PBE0": 0.05, "HISS": 0.17, "HSE06, relaxed": 0.07}, "barrier_eV": {"r²SCAN": 0.69, "HSE06": 0.7, "DD-PBE0": 0.7, "HISS": 0.72, "HSE06, relaxed": 0.7}, "barrier's_range_across_methods": {"eV": 0.02, "percent_of_their_mean": 3}, "zero-point_change_eV": -0.01, "rates": {"100 °C": {"prefactor_THz": 4.9, "log10_of_the_rate_per_second": {"r²SCAN": 3.3, "HSE06": 3.3, "DD-PBE0": 3.3, "HISS": 3.0, "HSE06, relaxed": 3.3}, "range_in_decades": 0.3}, "250 °C": {"prefactor_THz": 4.9, "log10_of_the_rate_per_second": {"r²SCAN": 6.0, "HSE06": 6.0, "DD-PBE0": 6.0, "HISS": 5.8, "HSE06, relaxed": 6.0}, "range_in_decades": 0.2}, "400 °C": {"prefactor_THz": 5.0, "log10_of_the_rate_per_second": {"r²SCAN": 7.5, "HSE06": 7.5, "DD-PBE0": 7.5, "HISS": 7.3, "HSE06, relaxed": 7.5}, "range_in_decades": 0.2}}}]}, {"charge": "0", "start": {"vacant_O_site_in_the_perfect_film": {"its_metals_(and_how_many_O_each_has)": "In at 2.13 Å (6 O), In at 2.21 Å (6 O), In at 2.31 Å (6 O), In at 2.64 Å (7 O)", "Bader_charge_e": -1.32, "electron's_potential_energy_over_the_mean_at_O_eV": 0.54}, "trapped_electrons": {"of_the_highest_filled_level": "In with 4 O has 25% (and gains 0.80 e), In with 5 O has 9% (and gains 0.25 e)", "closest_of_those_metals": "In–In at 3.21 Å, against 3.64 in the perfect film"}}, "search": "13 relaxations at neighbouring places, 11 NEBs and 12 saddles", "ionising": "It can give electrons to the conduction band. In r²SCAN the lowest such way found has its top 0.00 eV over the start. That is only an upper bound, and has no rate, since the band lies well over its true edge at this k-point.", "hops": "None with a converged saddle and its electrons trapped all the way was found within about 3.5 eV, which doesn't show that there is none."}], "note_on_the_runs": "A run of rough relaxations has up to four, with the time of all and the steps of the longest.", "run_times": ["rough r²SCAN relaxations of a search, in our DFT code, 7 runs (179 atoms): 57 to 748 s each on 8 vCPUs (AMD EPYC, Intel Xeon).", "rough r²SCAN bands, with their saddles and descents, in our DFT code, 28 runs (179 atoms): 188 to 2,910 s each on 8 vCPUs (AMD EPYC, Intel Xeon).", "r²SCAN saddle search and single point, in our DFT code, 3 runs (179 atoms): 224 to 733 s each on 8 vCPUs (AMD EPYC, Intel Xeon).", "single points in HSE06, DD-PBE0, HISS, with the search for lower states, in our DFT code, 6 runs (179 atoms): 42 to 63 s each on one H100.", "HSE06 saddle search and single point, in our DFT code, 3 runs (179 atoms): 31 to 34 s each on one H100.", "r²SCAN relaxation and single point, in our DFT code, 4 runs (179 atoms): 192 to 522 s each on 8 vCPUs (AMD EPYC, Intel Xeon).", "HSE06 relaxation and single point, in our DFT code, 3 runs (179 atoms): 25 to 31 s each on one H100.", "the whole cell's rough r²SCAN force constants, by finite differences, in our DFT code, 4 runs (179 atoms): 201 to 225 s each on one H100."]}